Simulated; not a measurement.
{"series": "Reactions of Zn(C2H5)2 in the gas: exchange at Zn–C2H5", "what_changes": "the other molecule", "about": "These values are gathered from the members' own records, and the series may have further members that aren't given here. A pair of members is compared in the methods that have both. The methods disagree on it if two put it in opposite orders, each by more than any stated margin, and it's otherwise too close to tell if one is within that margin. Signs are counted likewise. A percentage is null where the mean size is within the margin. Agreement between methods doesn't show that they're right.", "quantities": [{"quantity": "the reaction's enthalpy at 298 K, in kJ/mol", "methods_and_checks": ["Single points in def2-TZVPD in PySCF, on ωB97X-D3(BJ) structures (or in a few cases ωB97X-V's) that the learned potential OrbMol-v2 proposed, with harmonic thermal terms. Each is one reaction of free molecules in the gas, which was listed by rule, and the pair may react faster in another way. Against measurements on small molecules, ωB97M-V missed three of our five marks. Its reaction enthalpies are off by 7 kJ/mol on average (8%) in 27 cases with no transition metal, which passed, and by 20 (24%) in 14 with one, which missed. Its 16 rates of abstraction are off threefold on average, which passed. Its 12 other rates are off twentyfold, and their changes between like cases by 106%, which missed. The worst are its only two of transition metals: Ti(NMe2)4 with NH3 is ten million times too slow, for no known reason, and Fe(CO)4 with H2, which changes spin, 20,000 times too fast. Its 20 activation energies are off by 7 kJ/mol (42%), which missed. In that order CCSD(T), which lacks that Ti case, is off by 6%, 16%, elevenfold, eightfold and 21%. Four more cases have no calculated rate. Nearly all the rates are of silanes and germanes, and none is of Mo, W, Ru, Rh or Ir, nor of an exchange between centres, a silylation, an addition to an oxo or a transfer of O."], "members": [{"member": "Zn(C2H5)2 + (CH3)2NNH2 → Zn(CH3N(CH3)NH)(C2H5) + C2H6", "ωB97M-V": -50.3, "PW6B95-D3(BJ)": -51.1, "PBE0-D3(BJ)": -48.1, "r²SCAN-D4": -53.6}, {"member": "Zn(C2H5)2 + (CH3)3CNH2 → Zn((CH3)3CNH)(C2H5) + C2H6", "ωB97M-V": -50.7, "PW6B95-D3(BJ)": -52.6, "PBE0-D3(BJ)": -48.9, "r²SCAN-D4": -55.1}, {"member": "Zn(C2H5)2 + Al(CH3)3 → Zn(C2H5)(CH3) + Al(C2H5)(CH3)2", "ωB97M-V": -3.6, "PW6B95-D3(BJ)": -2.8, "PBE0-D3(BJ)": -2.8, "r²SCAN-D4": -2.0}, {"member": "Zn(C2H5)2 + Al(N(CH3)2)3 → Zn(N(CH3)2)(C2H5) + Al(N(CH3)2)2(C2H5)", "note": "Its own record has doubts.", "ωB97M-V": 49.9, "PW6B95-D3(BJ)": 50.5, "PBE0-D3(BJ)": 47.4, "r²SCAN-D4": 47.9}, {"member": "Zn(C2H5)2 + AlH3 → ZnH(C2H5) + AlH2(C2H5)", "ωB97M-V": -21.4, "PW6B95-D3(BJ)": -19.1, "PBE0-D3(BJ)": -19.9, "r²SCAN-D4": -20.3}, {"member": "Zn(C2H5)2 + AlI3 → Zn(C2H5)I + Al(C2H5)I2", "ωB97M-V": -54.3, "PW6B95-D3(BJ)": -52.7, "PBE0-D3(BJ)": -52.7, "r²SCAN-D4": -50.5}, {"member": "Zn(C2H5)2 + BH3 → ZnH(C2H5) + BH2CH2CH3", "ωB97M-V": -43.0, "PW6B95-D3(BJ)": -41.0, "PBE0-D3(BJ)": -43.3, "r²SCAN-D4": -42.8}, {"member": "Zn(C2H5)2 + CH3CH(CH3)OH → Zn(CH3CH(CH3)O)(C2H5) + C2H6", "ωB97M-V": -77.0, "PW6B95-D3(BJ)": -80.2, "PBE0-D3(BJ)": -75.0, "r²SCAN-D4": -84.7}, {"member": "Zn(C2H5)2 + CH3OH → Zn(C2H5)(CH3O) + C2H6", "ωB97M-V": -70.7, "PW6B95-D3(BJ)": -74.0, "PBE0-D3(BJ)": -68.5, "r²SCAN-D4": -77.4}, {"member": "Zn(C2H5)2 + H2O2 → Zn(C2H5)(OOH) + C2H6", "ωB97M-V": -79.5, "PW6B95-D3(BJ)": -82.7, "PBE0-D3(BJ)": -75.2, "r²SCAN-D4": -87.5}, {"member": "Zn(C2H5)2 + HCOOH → Zn(C2H5)(HCOO) + C2H6", "ωB97M-V": -135.4, "PW6B95-D3(BJ)": -140.0, "PBE0-D3(BJ)": -130.7, "r²SCAN-D4": -139.2}, {"member": "Zn(C2H5)2 + HCl → Zn(C2H5)Cl + C2H6", "ωB97M-V": -170.9, "PW6B95-D3(BJ)": -175.9, "PBE0-D3(BJ)": -171.3, "r²SCAN-D4": -173.6}, {"member": "Zn(C2H5)2 + HI → Zn(C2H5)I + C2H6", "ωB97M-V": -187.5, "PW6B95-D3(BJ)": -194.4, "PBE0-D3(BJ)": -191.3, "r²SCAN-D4": -189.6}, {"member": "Zn(C2H5)2 + HN(CH3)2 → Zn(N(CH3)2)(C2H5) + C2H6", "ωB97M-V": -41.3, "PW6B95-D3(BJ)": -43.2, "PBE0-D3(BJ)": -40.7, "r²SCAN-D4": -46.9}, {"member": "Zn(C2H5)2 + N2H4 → Zn(NH2NH)(C2H5) + C2H6", "ωB97M-V": -45.3, "PW6B95-D3(BJ)": -46.0, "PBE0-D3(BJ)": -42.8, "r²SCAN-D4": -48.7}, {"member": "Zn(C2H5)2 + Si2Cl6 → Zn(SiCl3)(C2H5) + SiCl3CH2CH3", "ωB97M-V": -84.5, "PW6B95-D3(BJ)": -79.3, "PBE0-D3(BJ)": -77.6, "r²SCAN-D4": -75.6}, {"member": "Zn(C2H5)2 + Si2H6 → Zn(C2H5)(SiH3) + SiH3CH2CH3", "ωB97M-V": -47.7, "PW6B95-D3(BJ)": -43.7, "PBE0-D3(BJ)": -41.9, "r²SCAN-D4": -40.5}, {"member": "Zn(C2H5)2 + Si2H6 → ZnH(C2H5) + CH3CH2SiH2SiH3", "ωB97M-V": -24.4, "PW6B95-D3(BJ)": -20.9, "PBE0-D3(BJ)": -22.9, "r²SCAN-D4": -21.1}, {"member": "Zn(C2H5)2 + SiH2Cl2 → Zn(SiHCl2)(C2H5) + C2H6", "ωB97M-V": -49.2, "PW6B95-D3(BJ)": -56.1, "PBE0-D3(BJ)": -57.3, "r²SCAN-D4": -50.8}, {"member": "Zn(C2H5)2 + SiH4 → Zn(C2H5)(SiH3) + C2H6", "ωB97M-V": -47.9, "PW6B95-D3(BJ)": -53.8, "PBE0-D3(BJ)": -55.9, "r²SCAN-D4": -50.8}, {"member": "Zn(C2H5)2 + SiHCl3 → Zn(SiCl3)(C2H5) + C2H6", "ωB97M-V": -57.2, "PW6B95-D3(BJ)": -64.7, "PBE0-D3(BJ)": -65.4, "r²SCAN-D4": -58.4}], "agreement": {"margin": 4.0, "all methods": {"on_each_member's_sign": {"agree": 20, "disagree": 0, "too_close_to_tell": 1}, "on_each_pair's_order": {"agree": 176, "disagree": 6, "too_close_to_tell": 28}}, "PW6B95-D3(BJ) against ωB97M-V": {"on_each_member's_sign": {"agree": 20, "disagree": 0, "too_close_to_tell": 1}, "on_each_pair's_order": {"agree": 183, "disagree": 0, "too_close_to_tell": 27}, "mean_difference": -1.51, "mean_absolute_difference_as_percent_of_the_mean_size": 5.2, "mean_absolute_difference_in_changes_between_members_as_percent_of_their_mean_size": 8.2}, "PBE0-D3(BJ) against ωB97M-V": {"on_each_member's_sign": {"agree": 20, "disagree": 0, "too_close_to_tell": 1}, "on_each_pair's_order": {"agree": 182, "disagree": 1, "too_close_to_tell": 27}, "mean_difference": 0.338, "mean_absolute_difference_as_percent_of_the_mean_size": 5.0, "mean_absolute_difference_in_changes_between_members_as_percent_of_their_mean_size": 8.6}, "r²SCAN-D4 against ωB97M-V": {"on_each_member's_sign": {"agree": 20, "disagree": 0, "too_close_to_tell": 1}, "on_each_pair's_order": {"agree": 177, "disagree": 3, "too_close_to_tell": 30}, "mean_difference": -1.4, "mean_absolute_difference_as_percent_of_the_mean_size": 5.9, "mean_absolute_difference_in_changes_between_members_as_percent_of_their_mean_size": 9.3}}}, {"quantity": "the enthalpy of the fastest path's highest saddle over the free reactants at 298 K, in kJ/mol", "methods_and_checks": ["Single points in def2-TZVPD in PySCF, on ωB97X-D3(BJ) structures (or in a few cases ωB97X-V's) that the learned potential OrbMol-v2 proposed, with harmonic thermal terms. Each is one reaction of free molecules in the gas, which was listed by rule, and the pair may react faster in another way. Against measurements on small molecules, ωB97M-V missed three of our five marks. Its reaction enthalpies are off by 7 kJ/mol on average (8%) in 27 cases with no transition metal, which passed, and by 20 (24%) in 14 with one, which missed. Its 16 rates of abstraction are off threefold on average, which passed. Its 12 other rates are off twentyfold, and their changes between like cases by 106%, which missed. The worst are its only two of transition metals: Ti(NMe2)4 with NH3 is ten million times too slow, for no known reason, and Fe(CO)4 with H2, which changes spin, 20,000 times too fast. Its 20 activation energies are off by 7 kJ/mol (42%), which missed. In that order CCSD(T), which lacks that Ti case, is off by 6%, 16%, elevenfold, eightfold and 21%. Four more cases have no calculated rate. Nearly all the rates are of silanes and germanes, and none is of Mo, W, Ru, Rh or Ir, nor of an exchange between centres, a silylation, an addition to an oxo or a transfer of O."], "members": [{"member": "Zn(C2H5)2 + (CH3)2NNH2 → Zn(CH3N(CH3)NH)(C2H5) + C2H6", "ωB97M-V": 90.3, "PW6B95-D3(BJ)": 91.9, "PBE0-D3(BJ)": 79.7, "r²SCAN-D4": 71.2}, {"member": "Zn(C2H5)2 + (CH3)3CNH2 → Zn((CH3)3CNH)(C2H5) + C2H6", "ωB97M-V": 91.0, "PW6B95-D3(BJ)": 91.5, "PBE0-D3(BJ)": 79.1, "r²SCAN-D4": 72.9}, {"member": "Zn(C2H5)2 + CH3CH(CH3)OH → Zn(CH3CH(CH3)O)(C2H5) + C2H6", "ωB97M-V": 57.3, "PW6B95-D3(BJ)": 58.2, "PBE0-D3(BJ)": 49.2, "r²SCAN-D4": 40.3}, {"member": "Zn(C2H5)2 + CH3OH → Zn(C2H5)(CH3O) + C2H6", "ωB97M-V": 61.7, "PW6B95-D3(BJ)": 62.5, "PBE0-D3(BJ)": 53.1, "r²SCAN-D4": 43.8}, {"member": "Zn(C2H5)2 + H2O2 → Zn(C2H5)(OOH) + C2H6", "ωB97M-V": 52.6, "PW6B95-D3(BJ)": 51.6, "PBE0-D3(BJ)": 47.2, "r²SCAN-D4": 30.7}, {"member": "Zn(C2H5)2 + HCOOH → Zn(C2H5)(HCOO) + C2H6", "ωB97M-V": -4.4, "PW6B95-D3(BJ)": -0.5, "PBE0-D3(BJ)": -12.3, "r²SCAN-D4": -20.9}, {"member": "Zn(C2H5)2 + HCl → Zn(C2H5)Cl + C2H6", "ωB97M-V": 23.1, "PW6B95-D3(BJ)": 19.1, "PBE0-D3(BJ)": 7.6, "r²SCAN-D4": 0.4}, {"member": "Zn(C2H5)2 + HI → Zn(C2H5)I + C2H6", "ωB97M-V": 21.7, "PW6B95-D3(BJ)": 12.5, "PBE0-D3(BJ)": 1.0, "r²SCAN-D4": -4.3}, {"member": "Zn(C2H5)2 + HN(CH3)2 → Zn(N(CH3)2)(C2H5) + C2H6", "ωB97M-V": 92.2, "PW6B95-D3(BJ)": 92.6, "PBE0-D3(BJ)": 79.3, "r²SCAN-D4": 72.3}, {"member": "Zn(C2H5)2 + N2H4 → Zn(NH2NH)(C2H5) + C2H6", "ωB97M-V": 96.0, "PW6B95-D3(BJ)": 97.2, "PBE0-D3(BJ)": 85.4, "r²SCAN-D4": 77.0}, {"member": "Zn(C2H5)2 + Si2H6 → Zn(C2H5)(SiH3) + SiH3CH2CH3", "ωB97M-V": 133.9, "PW6B95-D3(BJ)": 124.9, "PBE0-D3(BJ)": 120.4, "r²SCAN-D4": 112.9}, {"member": "Zn(C2H5)2 + Si2H6 → ZnH(C2H5) + CH3CH2SiH2SiH3", "ωB97M-V": 123.1, "PW6B95-D3(BJ)": 112.4, "PBE0-D3(BJ)": 110.0, "r²SCAN-D4": 108.8}, {"member": "Zn(C2H5)2 + SiH2Cl2 → Zn(SiHCl2)(C2H5) + C2H6", "ωB97M-V": 152.6, "PW6B95-D3(BJ)": 140.3, "PBE0-D3(BJ)": 129.4, "r²SCAN-D4": 128.2}, {"member": "Zn(C2H5)2 + SiH4 → Zn(C2H5)(SiH3) + C2H6", "ωB97M-V": 172.5, "PW6B95-D3(BJ)": 162.8, "PBE0-D3(BJ)": 145.6, "r²SCAN-D4": 139.7}, {"member": "Zn(C2H5)2 + SiHCl3 → Zn(SiCl3)(C2H5) + C2H6", "ωB97M-V": 142.9, "PW6B95-D3(BJ)": 130.3, "PBE0-D3(BJ)": 119.6, "r²SCAN-D4": 118.6}], "agreement": {"margin": 4.0, "all methods": {"on_each_member's_sign": {"agree": 12, "disagree": 1, "too_close_to_tell": 2}, "on_each_pair's_order": {"agree": 97, "disagree": 0, "too_close_to_tell": 8}}, "PW6B95-D3(BJ) against ωB97M-V": {"on_each_member's_sign": {"agree": 14, "disagree": 0, "too_close_to_tell": 1}, "on_each_pair's_order": {"agree": 100, "disagree": 0, "too_close_to_tell": 5}, "mean_difference": -3.95, "mean_absolute_difference_as_percent_of_the_mean_size": 5.9, "mean_absolute_difference_in_changes_between_members_as_percent_of_their_mean_size": 11.0}, "PBE0-D3(BJ) against ωB97M-V": {"on_each_member's_sign": {"agree": 14, "disagree": 0, "too_close_to_tell": 1}, "on_each_pair's_order": {"agree": 97, "disagree": 0, "too_close_to_tell": 8}, "mean_difference": -14.1, "mean_absolute_difference_as_percent_of_the_mean_size": 16.1, "mean_absolute_difference_in_changes_between_members_as_percent_of_their_mean_size": 12.1}, "r²SCAN-D4 against ωB97M-V": {"on_each_member's_sign": {"agree": 13, "disagree": 1, "too_close_to_tell": 1}, "on_each_pair's_order": {"agree": 99, "disagree": 0, "too_close_to_tell": 6}, "mean_difference": -21.0, "mean_absolute_difference_as_percent_of_the_mean_size": 23.9, "mean_absolute_difference_in_changes_between_members_as_percent_of_their_mean_size": 8.4}}}]}